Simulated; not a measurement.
{"formula": "PaTa3O10", "space_group": "Fddd", "property": "Bader charges", "method": {"name": "r²SCAN, with Bader's analysis of the density", "program": "our DFT code", "known_error": "In our tests on over 100 crystals, our DFT code's and VASP's mean charges of an element differed by 0.01 e in the median, and by about 0.3 e at most, in perchlorates, where our DFT code's match a calculation with all the electrons."}, "notes": ["Sites are numbered by element in the order of the structure's list, and are given only where an element's atoms differ by 0.05 e or more.", "A Bader charge is not an oxidation state: in a salt it's usually smaller, and in an alloy it also counts how the atoms share the space.", "Our own script averages the atoms' charges, and gives any maximum of the density on a bond between two like atoms of a non-metal or metalloid to those atoms.", "The values leave out spin–orbit coupling.", "The remaining notes are on the crystal's structure and ground state.", "Few compounds of Pa have been made, so a missing competing phase is likelier than usual.", "Where empty 5f levels set the gap, that in r²SCAN can be far narrower than a hybrid functional's, and we haven't tested it against measurement."], "values": {"mean_charges_e": {"Pa": 3.01, "Ta": 3.09, "O": -1.23}, "charges_of_unlike_sites_e": {"O1": -1.27, "O2": -1.15, "O3": -1.19, "O4": -1.27}, "mean_basin_volumes_Å3": {"Pa": 16.5, "Ta": 9.0, "O": 14.6}}, "structure": {"origin_choice": 2, "cell": {"a": 7.446, "b": 12.887, "c": 15.81}, "sites": [["Pa", "8a", 0.125, 0.125, 0.125], ["Ta", "8b", 0.125, 0.125, 0.625], ["Ta", "16g", 0.125, 0.125, 0.3834], ["O", "16f", 0.125, 0.3271, 0.125], ["O", "16g", 0.125, 0.125, 0.0033], ["O", "16g", 0.125, 0.125, 0.501], ["O", "32h", 0.0734, 0.274, 0.8765]], "relaxed_in": "r²SCAN", "starting_structure": "a guess, made by putting other elements into another crystal's structure, and relaxing or resizing it with learned potentials"}, "ground_state": {"method": "r²SCAN", "program": "our DFT code", "energy_above_hull_meV_per_atom": 0, "magnetic_order": "none"}, "run_times": {"this_property": ["Our DFT code, r²SCAN single point with Bader charges (28 atoms, 5×5×5 k-mesh): 24 s on 16 vCPUs (Intel Xeon)."]}}